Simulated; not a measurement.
{"material": "Pm-3m Cu₃Au(111) on R-3 In₆WO₁₂(0001)", "family": "metals on semiconductors and insulators", "design": {"substrate": "In6WO12", "film": "Cu3Au", "fit": 1}, "method": "One abrupt interface between two stoichiometric slabs in vacuum, at 0 K, with the film strained to the substrate. Indices are on the axes of each space group's standard setting. Each crystal was relaxed beforehand in r²SCAN+rVV10 in VASP. The learned potential PET-MAD ranked its faces and endings, and with D3 chose the arrangement, and but for magnetic metals and some other magnets set the film's thinning and inner displacements and each slab's far face, which DFT holds as they are. r²SCAN+rVV10 in our DFT code (PAW, 480 eV, dipole correction) relaxed up to 6 Å on each side of the interface, and the same atoms of each slab alone, for up to three pairs of endings. The values are those of the pair with the highest work of separation less the cost of its two cuts, which is the potential's less what the bare slabs gain in DFT. Band edges are those of the unstrained bulk crystals in HSE06, plus any spin–orbit shift from r²SCAN in VASP, lined up by the atoms' potentials in each slab's middle, and followed to the interface along any field there.", "check_against_measurements": {"summary": "The barriers were compared with published measurements on 249 pairs, whatever face was measured and with a pair's two barriers related by its measured gap, and were 0.45 eV off for electrons and 0.53 for holes (root mean square), with the largest misses on wide gaps. Their differences between two substrates under one metal beat predicting none, though for electrons only narrowly without the gaps of over 5 eV, but those between two metals on one substrate didn't: they were 0.44 eV off against 0.38, though 70% of those measured at 0.2 eV or more had the right sign. The works were compared with those of 62 pairs, mostly from liquid drops on ceramics or glass and then raised by 28% (the median by which the solid metals' calculated surface energies exceed their liquids' measured surface tensions), and were 0.76 J/m² too high on average, most of all on nitrides, SiC and diamond, and their differences were worse than predicting none (1.04 against 0.54 J/m²). The dipole is unchecked. Where two metals' barriers were calculated to differ by 0.65 eV or more, the measured difference was typically a third of that, so a ranking of metals is the calculation's, and may not hold in real contacts. The 25 electron barriers that were calculated at 0.6 eV or less, with 1.5 eV or more for holes, were 0.5 eV too low on average. About a fifth of the library was added after this comparison: most of its magnets, ordered alloys and semimetals, every crystal of over 24 atoms, and those with Pr, Nd or a noble gas. Eleven electron barriers with those metals, seven of them Cr's, were then 0.77 eV off, or 0.43 without Cr on BN, which was 2.2 eV too low. Three more were stopped unfinished.", "properties": {"electron barrier": {"bar": "missed, with an error in a change of substrate of 0.63 eV, against a bar of 0.40 and 1.31 for predicting no change", "least_change_taken_as_resolved": "0.65 eV"}, "hole barrier": {"bar": "missed, with an error in a change of substrate of 0.80 eV, against a bar of 0.40 and 1.71 for predicting no change", "least_change_taken_as_resolved": "0.8 eV"}}, "failed": {"a barrier's change between two metals on one substrate": "an error of 0.44 eV, against a bar of 0.40 and 0.38 for predicting no change", "work of separation": "an error in a change of 1.04 J/m², against a bar of 0.45 and 0.54 for predicting no change"}}, "known_limit": "Against measurements of liquid metals on crystals with a gap, this method's works of separation did worse than predicting no change. They are those of ideal, clean faces, and can be many times the measured ones, above all on diamond, SiC and nitrides.", "warnings": ["Nothing tests how far the two crystals would react in time, or whether this interface could be grown. Other faces, endings or oxygen contents can give very different values."], "caution": "Some of these results are doubtful; see the notes after them.", "substrate": {"formula": "In6WO12", "space_group": "R-3", "lattice_lengths_A": [9.497, 9.497, 8.948], "face": "(0001)", "cells_in_the_ending": 1, "outer_planes_before_relaxing": "O₃, O₃ at 0.5 Å, In₃W at 0.9 Å, In₃ at 1.3 Å", "on_the_relaxed_bare_face": "each element's outermost atom lies at a depth of 0.0 Å for O, 0.8 Å for W and 0.9 Å for In", "hse06_gap_eV": 3.72, "r2scan_rvv10_gap_without_spin_orbit_coupling_eV": 2.7, "spin_orbit_coupling_included": true, "bare_ionisation_energy_eV": 8.07, "bare_electron_affinity_eV": 4.35}, "film": {"formula": "Cu3Au", "space_group": "Pm-3m", "lattice_lengths_A": [3.726, 3.726, 3.726], "face": "(111)", "cells_in_the_ending": 1, "outer_planes_before_relaxing": "Cu₃Au, Cu₃Au at 2.2 Å", "on_the_relaxed_bare_face": "each element's outermost atom lies at a depth of 0.0 Å for Au and 0.1 Å for Cu", "note": "The lattice lengths are the unstrained crystal's, and the bare levels the strained film's.", "bare_work_function_eV": 4.82}, "fit": "3 cells of Cu₃Au(111) on 1 of In₆WO₁₂(0001), with [11-2] along [11-20], in 78.1 Å² and 205 atoms; the film is strained by +4.0% and +4.0% in the plane and −3.1% along its normal", "values": {"electron_barrier_eV": 0.27, "hole_barrier_eV": 3.45, "work_of_separation_J_per_m2": 1.07, "shortest_distance_across_A": 1.93, "interface_dipole_eV": 0.2}, "standard_errors": {"electron_barrier_eV": 0.2, "hole_barrier_eV": 0.2, "interface_dipole_eV": 0.2}, "definitions": {"electron_barrier_eV": "The substrate's conduction edge less the Fermi level.", "hole_barrier_eV": "The Fermi level less the substrate's valence edge.", "work_of_separation_J_per_m2": "The energy to part the interface into two relaxed slabs, with the film still strained.", "shortest_distance_across_A": "The shortest distance between an atom of the substrate and one of the film.", "interface_dipole_eV": "How far joining raises the film's levels against the substrate's, from where a common vacuum level puts them.", "standard_errors": "Rough allowances for tied endings, a field in a slab, charge in r²SCAN's bands or a semimetal's gap on the k-mesh. They aren't statistical, and leave out the method's own error."}, "search": ["the learned potential PET-MAD, with D3's dispersion, relaxed 32 placings, and has a work of separation of 1.28 J/m² for this one", "In₆WO₁₂ ends, before relaxing and in one cell of its face, in O₃, O₃ at 0.5 Å, In₃W at 0.9 Å, In₃ at 1.3 Å", "Cu₃Au ends, before relaxing and in one cell of its face, in Cu₃Au, Cu₃Au at 2.2 Å"], "other_endings": [], "bonding": "shortest distance across 1.93 Å (Cu–O, the film's atom first); contacts within 1.17 times their covalent radii and 0.7 Å of both atoms' shortest: Cu–O 7.7 per nm² at 1.93–2.21 Å, Au–In 3.8 per nm² at 2.75–2.99 Å, Cu–In 2.6 per nm² at 3.09–3.16 Å", "structure": {"cell_A": [[9.497, 0.0, 0.0], [-4.748, 8.224, 0.0], [0.0, 0.0, 46.08]], "symbols": "O O O O O O In In In W In In In O O O O O O O O O O O O In In In W In In In O O O O O O O O O O O O In In In W In In In O O O O O O O O O O O O In In In W In In In O O O O O O O O O O O O In In In W In In In O O O O O O O O O O O O In In In W In In In O O O O O O O O O O O O In In In W In In In O O O O O O Cu Cu Cu Au Cu Cu Cu Au Cu Cu Cu Au Cu Cu Cu Au Cu Cu Cu Au Cu Cu Cu Au Cu Cu Cu Au Cu Cu Cu Au Cu Cu Cu Au Cu Cu Cu Au Cu Cu Cu Au Cu Cu Cu Au Cu Cu Cu Au Cu Cu Cu Au Cu Cu Cu Au Cu Cu Cu Au Cu Cu Cu Au Cu Cu Cu Au", "substrate_atoms": 133, "positions_from_the_learned_potential_A": [[0.8, 1.42, 6.98], [-3.93, 6.83, 6.98], [3.12, 8.22, 6.97], [4.02, 0.94, 7.41], [3.56, 4.27, 7.42], [6.67, 3.01, 7.41], [5.52, 4.82, 7.88], [6.16, 1.03, 7.88], [2.56, 2.37, 7.89], [9.49, 0.0, 7.8], [-0.98, 3.37, 8.32], [-1.34, 7.39, 8.32], [2.32, 5.69, 8.33], [0.89, 7.21, 8.47], [1.05, 3.85, 8.47], [-1.94, 5.39, 8.47], [4.11, 6.69, 9.09], [8.49, 1.32, 9.09], [1.65, 0.22, 9.09], [5.49, 4.18, 9.96], [5.62, 1.39, 9.96], [3.14, 2.66, 9.96], [-0.86, 3.71, 10.49], [-1.11, 7.11, 10.49], [1.97, 5.63, 10.49], [0.88, 7.52, 10.8], [1.32, 3.7, 10.8], [-2.21, 5.23, 10.8], [4.75, 2.74, 11.05], [3.89, 6.21, 11.19], [8.17, 1.75, 11.19], [2.18, 0.27, 11.19], [0.85, 1.81, 11.57], [-3.61, 6.59, 11.57], [2.76, 8.05, 11.57], [4.09, 1.28, 12.07], [3.81, 4.05, 12.07], [6.35, 2.9, 12.07], [0.66, 6.95, 12.93], [0.94, 4.18, 12.93], [-1.6, 5.32, 12.93], [3.9, 6.42, 13.44], [8.36, 1.64, 13.44], [1.98, 0.16, 13.44], [0.86, 2.05, 13.8], [-3.4, 6.45, 13.8], [2.54, 7.94, 13.8], [0.0, 5.48, 13.99], [3.88, 0.69, 14.19], [3.4, 4.52, 14.19], [6.96, 3.02, 14.19], [5.6, 4.54, 14.54], [5.88, 1.1, 14.54], [2.76, 2.58, 14.54], [-0.66, 4.02, 15.05], [-0.94, 6.79, 15.05], [1.6, 5.64, 15.05], [0.66, 1.47, 15.91], [-3.81, 6.92, 15.91], [3.15, 8.06, 15.91], [3.9, 0.94, 16.43], [3.61, 4.38, 16.43], [6.73, 2.9, 16.43], [5.61, 4.8, 16.78], [6.1, 0.97, 16.78], [2.54, 2.46, 16.78], [0.0, 0.0, 16.97], [-0.86, 3.43, 17.17], [-1.35, 7.26, 17.17], [2.21, 5.76, 17.17], [0.85, 7.28, 17.52], [1.13, 3.85, 17.52], [-1.98, 5.32, 17.52], [4.09, 6.76, 18.03], [8.56, 1.3, 18.03], [1.6, 0.16, 18.03], [5.41, 4.21, 18.9], [5.69, 1.44, 18.9], [3.15, 2.58, 18.9], [-0.85, 3.68, 19.41], [-1.13, 7.12, 19.41], [1.98, 5.65, 19.41], [0.86, 7.54, 19.76], [1.35, 3.71, 19.76], [-2.21, 5.2, 19.76], [4.75, 2.74, 19.96], [3.88, 6.17, 20.15], [8.15, 1.78, 20.15], [2.21, 0.28, 20.15], [0.85, 1.8, 20.51], [-3.61, 6.59, 20.51], [2.76, 8.06, 20.51], [4.09, 1.28, 21.02], [3.81, 4.05, 21.02], [6.35, 2.9, 21.02], [0.7, 6.93, 21.91], [0.92, 4.17, 21.93], [-1.6, 5.35, 21.9], [3.88, 6.4, 22.43], [8.36, 1.63, 22.41], [2.0, 0.17, 22.4], [0.87, 2.03, 22.69], [-3.41, 6.43, 22.65], [2.56, 7.96, 22.69], [0.0, 5.49, 22.93], [3.92, 0.72, 23.12], [3.39, 4.47, 23.14], [6.94, 3.02, 23.12], [5.59, 4.54, 23.57], [5.94, 1.09, 23.53], [2.7, 2.54, 23.6], [-0.81, 4.11, 24.02], [-0.84, 6.88, 24.01], [1.58, 5.51, 24.06], [0.3, 1.6, 24.86], [-3.69, 7.04, 24.69], [3.09, 7.84, 24.95], [4.04, 1.04, 25.41], [3.63, 4.31, 25.49], [6.71, 2.87, 25.53], [5.65, 4.87, 25.74], [6.13, 0.89, 25.74], [2.52, 2.42, 25.8], [-4.71, 8.19, 25.75], [-0.86, 3.49, 26.06], [-1.36, 7.32, 26.03], [2.17, 5.73, 26.1], [0.78, 7.24, 26.6], [1.1, 3.83, 26.62], [-1.93, 5.37, 26.55], [4.77, 6.56, 26.88], [8.65, 0.75, 27.22], [1.76, 0.5, 26.63], [6.9, 4.02, 39.0], [-2.6, 6.95, 39.0], [4.36, 5.49, 39.0], [9.22, 0.01, 39.11], [8.44, 1.35, 36.99], [3.69, 6.88, 36.99], [1.28, 0.0, 36.99], [6.05, 5.48, 37.01], [5.26, 6.86, 34.93], [5.26, 4.11, 34.93], [-1.86, 5.48, 34.93], [7.64, 2.74, 34.93], [6.86, 4.12, 32.86], [-2.64, 6.87, 32.85], [4.5, 5.5, 32.87], [9.22, 0.01, 32.87], [8.4, 1.42, 30.81], [3.68, 6.86, 30.8], [-3.49, 8.2, 30.77], [6.09, 5.49, 30.78], [5.22, 6.75, 28.76], [5.16, 3.98, 28.83], [-1.78, 5.5, 28.63], [2.92, 0.03, 28.78], [2.15, 6.76, 39.0], [6.9, 1.47, 39.0], [4.36, 0.0, 39.0], [4.47, 2.75, 39.11], [3.69, 4.09, 36.99], [3.69, 1.4, 36.99], [6.03, 2.74, 36.99], [6.05, 0.0, 37.01], [5.26, 1.37, 34.93], [0.51, 6.85, 34.93], [7.64, 0.0, 34.93], [2.89, 5.48, 34.93], [2.1, 6.84, 32.86], [6.84, 1.36, 32.88], [-0.27, 8.21, 32.86], [4.47, 2.74, 32.87], [3.66, 4.16, 30.87], [3.67, 1.33, 30.85], [6.09, 2.74, 30.85], [1.32, 8.22, 30.78], [5.21, 1.49, 28.78], [0.55, 6.9, 28.64], [7.61, 0.07, 28.77], [7.55, 2.86, 28.7], [2.15, 1.28, 39.0], [2.15, 4.21, 39.0], [-0.39, 2.75, 39.0], [-0.28, 5.49, 39.11], [-1.06, 6.83, 36.99], [-1.06, 4.14, 36.99], [1.28, 5.48, 36.99], [1.31, 2.74, 37.01], [0.51, 4.11, 34.93], [0.51, 1.37, 34.93], [2.89, 2.74, 34.93], [2.89, 0.0, 34.93], [2.08, 1.37, 32.87], [2.07, 4.11, 32.86], [-0.28, 2.76, 32.86], [-0.28, 5.49, 32.86], [-1.03, 6.82, 30.72], [-1.02, 4.15, 30.73], [1.26, 5.48, 30.76], [1.3, 2.72, 30.77], [0.55, 4.09, 28.66], [0.43, 1.34, 28.76], [3.04, 2.75, 28.83], [2.87, 5.46, 28.76]], "relaxed_positions_A": [[0.8, 1.42, 6.98], [-3.93, 6.83, 6.98], [3.12, 8.22, 6.97], [4.02, 0.94, 7.41], [3.56, 4.27, 7.42], [6.67, 3.01, 7.41], [5.52, 4.82, 7.88], [6.16, 1.03, 7.88], [2.56, 2.37, 7.89], [9.49, 0.0, 7.8], [-0.98, 3.37, 8.32], [-1.34, 7.39, 8.32], [2.32, 5.69, 8.33], [0.89, 7.21, 8.47], [1.05, 3.85, 8.47], [-1.94, 5.39, 8.47], [4.11, 6.69, 9.09], [8.49, 1.32, 9.09], [1.65, 0.22, 9.09], [5.49, 4.18, 9.96], [5.62, 1.39, 9.96], [3.14, 2.66, 9.96], [-0.86, 3.71, 10.49], [-1.11, 7.11, 10.49], [1.97, 5.63, 10.49], [0.88, 7.52, 10.8], [1.32, 3.7, 10.8], [-2.21, 5.23, 10.8], [4.75, 2.74, 11.05], [3.89, 6.21, 11.19], [8.17, 1.75, 11.19], [2.18, 0.27, 11.19], [0.85, 1.81, 11.57], [-3.61, 6.59, 11.57], [2.76, 8.05, 11.57], [4.09, 1.28, 12.07], [3.81, 4.05, 12.07], [6.35, 2.9, 12.07], [0.66, 6.95, 12.93], [0.94, 4.18, 12.93], [-1.6, 5.32, 12.93], [3.9, 6.42, 13.44], [8.36, 1.64, 13.44], [1.98, 0.16, 13.44], [0.86, 2.05, 13.8], [-3.4, 6.45, 13.8], [2.54, 7.94, 13.8], [0.0, 5.48, 13.99], [3.88, 0.69, 14.19], [3.4, 4.52, 14.19], [6.96, 3.02, 14.19], [5.6, 4.54, 14.54], [5.88, 1.1, 14.54], [2.76, 2.58, 14.54], [-0.66, 4.02, 15.05], [-0.94, 6.79, 15.05], [1.6, 5.64, 15.05], [0.66, 1.47, 15.91], [-3.81, 6.92, 15.91], [3.15, 8.06, 15.91], [3.9, 0.94, 16.43], [3.61, 4.38, 16.43], [6.73, 2.9, 16.43], [5.61, 4.8, 16.78], [6.1, 0.97, 16.78], [2.54, 2.46, 16.78], [0.0, 0.0, 16.97], [-0.86, 3.43, 17.17], [-1.35, 7.26, 17.17], [2.21, 5.76, 17.17], [0.85, 7.28, 17.52], [1.13, 3.85, 17.52], [-1.98, 5.32, 17.52], [4.09, 6.76, 18.03], [8.56, 1.3, 18.03], [1.6, 0.16, 18.03], [5.41, 4.21, 18.9], [5.69, 1.44, 18.9], [3.15, 2.58, 18.9], [-0.85, 3.68, 19.41], [-1.13, 7.12, 19.41], [1.98, 5.65, 19.41], [0.86, 7.54, 19.76], [1.35, 3.71, 19.76], [-2.21, 5.2, 19.76], [4.75, 2.74, 19.96], [3.88, 6.17, 20.15], [8.15, 1.78, 20.15], [2.21, 0.28, 20.15], [0.85, 1.8, 20.51], [-3.61, 6.59, 20.51], [2.76, 8.06, 20.51], [4.09, 1.28, 21.02], [3.81, 4.05, 21.02], [6.35, 2.9, 21.02], [0.71, 6.92, 21.86], [0.9, 4.15, 21.88], [-1.59, 5.36, 21.85], [3.89, 6.4, 22.39], [8.36, 1.62, 22.38], [2.0, 0.18, 22.37], [0.86, 2.03, 22.73], [-3.38, 6.42, 22.67], [2.56, 7.92, 22.74], [0.01, 5.48, 22.92], [3.91, 0.73, 23.14], [3.42, 4.49, 23.18], [6.95, 2.99, 23.16], [5.61, 4.53, 23.52], [5.94, 1.07, 23.51], [2.7, 2.57, 23.56], [-0.77, 4.11, 24.0], [-0.87, 6.87, 23.96], [1.58, 5.56, 24.02], [0.32, 1.61, 24.86], [-3.71, 6.99, 24.67], [3.1, 7.85, 24.98], [4.04, 1.05, 25.35], [3.65, 4.35, 25.43], [6.74, 2.87, 25.45], [5.66, 4.87, 25.74], [6.12, 0.9, 25.79], [2.53, 2.44, 25.8], [-4.67, 8.18, 25.8], [-0.85, 3.49, 26.1], [-1.35, 7.31, 26.02], [2.16, 5.73, 26.13], [0.75, 7.24, 26.58], [1.13, 3.84, 26.58], [-1.92, 5.37, 26.52], [4.87, 6.57, 26.9], [8.71, 0.7, 27.28], [1.82, 0.49, 26.58], [6.89, 4.04, 39.01], [-2.61, 6.97, 39.01], [4.35, 5.51, 39.01], [9.21, 0.03, 39.11], [8.43, 1.37, 37.0], [3.68, 6.9, 37.0], [1.27, 0.02, 37.0], [6.04, 5.5, 37.02], [5.25, 6.88, 34.94], [5.25, 4.13, 34.94], [-1.87, 5.5, 34.94], [7.63, 2.76, 34.94], [6.85, 4.12, 32.87], [-2.66, 6.87, 32.86], [4.48, 5.51, 32.88], [9.2, 0.02, 32.88], [8.36, 1.42, 30.82], [3.67, 6.88, 30.81], [-3.53, 8.2, 30.78], [6.08, 5.46, 30.79], [5.25, 6.74, 28.78], [5.13, 3.99, 28.83], [-1.78, 5.53, 28.65], [2.88, 0.06, 28.8], [2.14, 6.78, 39.01], [6.89, 1.49, 39.01], [4.35, 0.02, 39.01], [4.46, 2.77, 39.11], [3.68, 4.11, 37.0], [3.68, 1.42, 37.0], [6.02, 2.76, 37.0], [6.04, 0.02, 37.02], [5.25, 1.39, 34.94], [0.5, 6.87, 34.94], [7.63, 0.02, 34.94], [2.88, 5.5, 34.94], [2.08, 6.85, 32.86], [6.81, 1.35, 32.89], [-0.28, 8.22, 32.87], [4.46, 2.75, 32.89], [3.65, 4.16, 30.89], [3.67, 1.37, 30.86], [6.06, 2.73, 30.85], [1.3, 8.22, 30.78], [5.2, 1.49, 28.76], [0.52, 6.89, 28.67], [7.56, 0.06, 28.75], [7.51, 2.87, 28.7], [2.14, 1.3, 39.01], [2.14, 4.23, 39.01], [-0.4, 2.77, 39.01], [-0.28, 5.51, 39.11], [-1.06, 6.85, 37.0], [-1.06, 4.16, 37.0], [1.27, 5.5, 37.0], [1.3, 2.76, 37.02], [0.5, 4.13, 34.94], [0.5, 1.39, 34.94], [2.88, 2.76, 34.94], [2.88, 0.02, 34.94], [2.07, 1.38, 32.88], [2.05, 4.11, 32.86], [-0.29, 2.76, 32.87], [-0.3, 5.5, 32.86], [-1.06, 6.82, 30.74], [-1.03, 4.15, 30.74], [1.24, 5.49, 30.78], [1.28, 2.71, 30.78], [0.51, 4.12, 28.69], [0.38, 1.38, 28.8], [3.0, 2.76, 28.83], [2.86, 5.46, 28.78]], "largest_force_eV_per_A": 0.077}, "notes_on_the_results": {"warnings": ["The Fermi level has reached r²SCAN's own conduction band, whose carriers hold it back, so the barriers are less sure. The edges are read just behind the relaxed atoms."]}, "run_times": ["structure search with the learned potential PET-MAD and D3 (205 atoms): 776 s on 16 vCPUs (AMD EPYC).", "r²SCAN+rVV10 potentials and edges of a bulk crystal in our DFT code (19 atoms): 9 s on 16 vCPUs (Intel Xeon).", "HSE06 band edges of a bulk crystal in our DFT code (19 atoms): 12 s on 60 vCPUs (AMD EPYC).", "r²SCAN+rVV10 relaxation of a slab in our DFT code, 3 runs (72 to 205 atoms): 72 to 709 s each on 16 vCPUs (AMD EPYC).", "r²SCAN+rVV10 single point of a slab in our DFT code (205 atoms): 313 s on 60 vCPUs (AMD EPYC).", "r²SCAN+rVV10 single point of a slab in our DFT code, 2 runs (72 to 133 atoms): 125 to 163 s each on 16 vCPUs (AMD EPYC, Intel Xeon)."]}